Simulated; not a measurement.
{"series": "The size of S on a site of Si in crystals with a gap, at the charge 0", "what_changes": "the host", "about": "These values are gathered from the members' own records, and the series may have further members that aren't given here. A pair of members is compared in the methods that have both. The methods disagree on it if two put it in opposite orders, each by more than any stated margin, and it's otherwise too close to tell if one is within that margin. Signs are counted likewise. A percentage is null where the mean size is within the margin. Agreement between methods doesn't show that they're right.", "quantities": [{"quantity": "the relaxation volume, in Å³", "methods_and_checks": ["Plane-wave PAW DFT, from supercells' stresses, with each method on its own lattice. Against measurements, and as a share of their mean size, HSE06 missed the volumes of 12 dopants in Si, Ge, GaAs and diamond by 20% on average, the pressure shifts of 16 levels in Si, Ge, GaAs and InP by 19%, and the traceless dipoles of 6 defects in Si and diamond by 26%, with every clear sign right. Most of those levels' shifts are largely the band's own. No other host was checked, and so no oxide or nitride."], "members": [{"member": "4H-SiC", "HSE06": 3.7, "DD-r²SCAN": 3.9, "r²SCAN": 4.0}, {"member": "SiGe ordered as zinc blende", "HSE06": 4.2, "DD-r²SCAN": 4.4, "r²SCAN": 4.7}, {"member": "silicon", "HSE06": -1.4, "DD-r²SCAN": -1.1, "r²SCAN": -1.1}], "agreement": {"margin": 0.7, "all methods": {"on_each_member's_sign": {"agree": 3, "disagree": 0}, "on_each_pair's_order": {"agree": 2, "disagree": 0, "too_close_to_tell": 1}}, "DD-r²SCAN against HSE06": {"on_each_member's_sign": {"agree": 3, "disagree": 0}, "on_each_pair's_order": {"agree": 2, "disagree": 0, "too_close_to_tell": 1}, "mean_difference": 0.233, "mean_absolute_difference_as_percent_of_the_mean_size": 7.5, "mean_absolute_difference_in_changes_between_members_as_percent_of_their_mean_size": 1.8}, "r²SCAN against HSE06": {"on_each_member's_sign": {"agree": 3, "disagree": 0}, "on_each_pair's_order": {"agree": 2, "disagree": 0, "too_close_to_tell": 1}, "mean_difference": 0.367, "mean_absolute_difference_as_percent_of_the_mean_size": 11.8, "mean_absolute_difference_in_changes_between_members_as_percent_of_their_mean_size": 3.6}}}]}